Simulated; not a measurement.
{"material": "R-3 MnTiO₃(10-14) on I4/mmm Ba₂HfS₄(001)", "family": "junctions of semiconductors and insulators", "design": {"substrate": "Ba2HfS4", "film": "MnTiO3", "fit": 1}, "method": "One abrupt interface between two stoichiometric slabs in vacuum, at 0 K, with the film strained to the substrate. Indices are on the axes of each space group's standard setting. Each crystal was relaxed beforehand in r²SCAN+rVV10 in VASP. The learned potential PET-MAD ranked its faces and endings, and with D3 chose the arrangement, and but for magnetic metals and some other magnets set the film's thinning and inner displacements and each slab's far face, which DFT holds as they are. r²SCAN+rVV10 in our DFT code (PAW, 480 eV, dipole correction) relaxed up to 6 Å on each side of the interface, and the same atoms of each slab alone, for up to three pairs of endings. The values are those of the pair with the highest work of separation less the cost of its two cuts, which is the potential's less what the bare slabs gain in DFT. Band edges are those of the unstrained bulk crystals in HSE06, plus any spin–orbit shift from r²SCAN in VASP, lined up by the atoms' potentials in each slab's middle, and followed to the interface along any field there.", "check_against_measurements": {"summary": "The valence offsets were compared with published measurements on 103 pairs, whatever face was measured, and the conduction offsets on 40, many of them derived from measured gaps. They were 0.91 and 0.93 eV off (root mean square). Half of the valence offsets were within 0.38 eV, but 19 missed by over 1 eV, and the worst by 3.9 eV. Sorted afterwards, those with a face that is said to be made neutral by a partly filled plane, or with a warning of a field, did no better than predicting no change, and those with a gap of over 6 eV were about 1.2 eV off. The work and the dipole are unchecked. About a fifth of the library was added after this comparison: most of its magnets, ordered alloys and semimetals, every crystal of over 24 atoms, and those with Pr, Nd or a noble gas.", "properties": {"valence offset": {"bar": "missed, with a mean error in a change of 0.92 eV, against a bar of 0.35 and 1.76 for predicting no change", "least_change_taken_as_resolved": "0.95 eV"}, "conduction offset": {"bar": "missed, with a mean error in a change of 0.70 eV, against a bar of 0.35 and 1.42 for predicting no change", "least_change_taken_as_resolved": "0.95 eV"}}}, "known_limit": "Our DFT code often warns that a k-mesh, which is shifted off Γ, lacks the crystal's symmetry. For 107 bulk crystals with that warning, the HSE06 gaps were within 0.1 eV of VASP's. Its effect on the slabs is untested.", "warnings": ["HSE06 can miss a magnet's gap by over 1 eV. It makes those of iron(III)'s and chromium(III)'s oxides too wide, and those of manganese(II)'s compounds too narrow.", "Nothing tests how far the two crystals would react in time, or whether this interface could be grown. Other faces, endings or oxygen contents can give very different values."], "caution": "Some of these results are doubtful; see the notes after them.", "substrate": {"formula": "Ba2HfS4", "space_group": "I4/mmm", "lattice_lengths_A": [4.922, 4.922, 15.737], "face": "(001)", "cells_in_the_ending": 1, "outer_planes_before_relaxing": "S, Ba at 0.3 Å, HfS₂ at 2.6 Å", "on_the_relaxed_bare_face": "each element's outermost atom lies at a depth of 0.0 Å for S, 0.4 Å for Ba and 2.5 Å for Hf", "hse06_gap_eV": 1.62, "r2scan_rvv10_gap_without_spin_orbit_coupling_eV": 1.15, "spin_orbit_coupling_included": true, "bare_ionisation_energy_eV": 4.9, "bare_electron_affinity_eV": 3.28}, "film": {"formula": "MnTiO3", "space_group": "R-3", "lattice_lengths_A": [5.113, 5.113, 14.144], "face": "(10-14)", "cells_in_the_ending": 1, "outer_planes_before_relaxing": "O, O₂ at 0.7 Å, MnTi at 1.0 Å, MnTi at 1.5 Å (the cut goes through a plane of O₂, and leaves it partly filled, with O)", "on_the_relaxed_bare_face": "each element's outermost atom lies at a depth of 0.0 Å for O, 1.0 Å for Ti and 1.0 Å for Mn", "space_group_note": "The group is that without the spins. The cell was relaxed in a magnetic order of lower symmetry.", "note": "The lattice lengths are the unstrained crystal's, and the bare levels the strained film's.", "hse06_gap_eV": 3.36, "r2scan_rvv10_gap_without_spin_orbit_coupling_eV": 1.86, "spin_orbit_coupling_included": false, "bare_ionisation_energy_eV": 6.63, "bare_electron_affinity_eV": 3.27}, "fit": "2 cells of MnTiO₃(10-14) on 3 of Ba₂HfS₄(001), with [1-210] along [010], in 72.7 Å² and 203 atoms; the film is strained by −2.3% and −3.7% in the plane and +2.3% along its normal", "values": {"valence_offset_eV": -0.54, "conduction_offset_eV": 1.19, "work_of_separation_J_per_m2": 0.77, "shortest_distance_across_A": 2.48, "interface_dipole_eV": 1.19, "alignment": "straddling (type I), with the lower conduction edge in Ba₂HfS₄ and the higher valence edge in Ba₂HfS₄"}, "standard_errors": {}, "definitions": {"valence_offset_eV": "The film's valence edge less the substrate's.", "conduction_offset_eV": "The film's conduction edge less the substrate's.", "work_of_separation_J_per_m2": "The energy to part the interface into two relaxed slabs, with the film still strained.", "shortest_distance_across_A": "The shortest distance between an atom of the substrate and one of the film.", "interface_dipole_eV": "How far joining raises the film's levels against the substrate's, from where a common vacuum level puts them."}, "search": ["the learned potential PET-MAD, with D3's dispersion, relaxed 32 placings, and has a work of separation of 0.80 J/m² for this one", "Ba₂HfS₄ ends, before relaxing and in one cell of its face, in S, Ba at 0.3 Å, HfS₂ at 2.6 Å", "MnTiO₃ ends, before relaxing and in one cell of its face, in O, O₂ at 0.7 Å, MnTi at 1.0 Å, MnTi at 1.5 Å (the cut goes through a plane of O₂, and leaves it partly filled, with O)", "the potential has no spin, and was given Mg in place of Mn"], "other_endings": [], "bonding": "shortest distance across 2.48 Å (O–Ba, the film's atom first); contacts within 1.17 times their covalent radii and 0.7 Å of both atoms' shortest: O–Ba 4.1 per nm² at 2.48–2.79 Å, Ti–S 1.4 per nm² at 2.64 Å, Mn–S 2.8 per nm² at 2.68–2.80 Å", "magnetism": ["bulk MnTiO₃ is antiferromagnetic, with 4.4 µB on Mn, which came lowest from 8 collinear starts in VASP's r²SCAN before it was relaxed, though another nearly ties with it; longer and non-collinear orders weren't tried, and the real crystal's may differ", "in our DFT code's spheres, which differ from VASP's, its magnetic atoms nearest the interface have 3.8 to 3.9 µB on Mn, against 3.8 to 3.9 µB on Mn at the bare face; inside the slab they have 3.9 µB on Mn", "MnTiO₃'s cells are counted as magnetic ones, and its slab's moments needn't cancel", "with spins started as in the bulk, the joined cell has 0.0 µB, and its parts 0.0"], "moments_of_the_structures_atoms_bohr_magnetons": [-0.0, 0.0, 0.0, -0.0, -0.0, 0.0, -0.0, -0.0, 0.0, -0.0, -0.0, -0.0, -0.0, -0.0, 0.0, -0.0, -0.01, -0.0, 0.0, 0.0, -0.02, -0.0, 0.0, 0.0, -0.0, -0.0, 0.0, -0.0, -0.0, -0.0, -0.0, -0.0, -0.0, 0.0, -0.0, -0.0, -0.0, 0.0, -0.0, 0.0, -0.0, 0.0, -0.0, 0.0, 0.0, -0.0, -0.0, 0.0, -0.0, -0.0, -0.0, -0.0, -0.0, -0.0, -0.0, -0.0, -0.0, -0.0, -0.0, -0.0, -0.0, -0.0, -0.01, 0.01, -0.02, 0.02, -0.0, 3.8, -3.82, -0.0, -0.0, 0.03, -0.0, 0.02, -0.0, -0.02, 0.01, 3.88, -3.88, -0.02, -0.0, 0.0, -0.01, 0.01, -0.01, 0.0, 0.02, 3.9, -3.9, -0.02, -0.0, 0.0, -0.01, 0.01, -0.01, 0.0, 0.01, 3.91, -3.91, -0.01, -0.0, 0.01, -0.01, 0.01, -0.01, 0.0, 0.02, 3.91, -3.92, -0.01, -0.0, 0.01, -0.01, 0.01, -0.0, 0.0, 0.03, 3.93, -3.94, -0.0, 0.02, 0.0, -0.01, 0.0, -0.02, 0.01, 0.0, 3.85, -3.94, 0.01, -0.01, 0.02, -0.01, 0.01, -0.02, 0.02, -0.0, 3.8, -3.82, -0.0, -0.0, 0.03, -0.0, 0.02, -0.0, -0.02, 0.01, 3.88, -3.88, -0.02, -0.0, 0.0, -0.01, 0.01, -0.01, 0.0, 0.02, 3.9, -3.9, -0.02, -0.0, 0.0, -0.01, 0.01, -0.01, 0.0, 0.01, 3.91, -3.91, -0.01, -0.0, 0.01, -0.01, 0.01, -0.01, 0.0, 0.0, 3.91, -3.92, -0.01, -0.0, 0.01, -0.01, 0.0, -0.01, 0.0, 0.02, 3.96, -3.93, -0.01, 0.01, 0.01, -0.01, 0.01, -0.02, 0.01, 0.0, 3.84, -3.89, 0.02, -0.02, 0.02, -0.0], "structure": {"cell_A": [[4.922, 0.0, 0.0], [0.0, 14.766, 0.0], [0.0, 0.0, 56.0]], "symbols": "S Ba Hf S S Ba S S Ba Hf S S Ba S S Ba Hf S S Ba S S Ba Hf S S Ba S S Ba Hf S S Ba S S Ba Hf S S Ba S S Ba Hf S S Ba S S Ba Hf S S Ba S S Ba Hf S S Ba S O O O Ti Mn Mn Ti O O O O O O Ti Mn Mn Ti O O O O O O Ti Mn Mn Ti O O O O O O Ti Mn Mn Ti O O O O O O Ti Mn Mn Ti O O O O O O Ti Mn Mn Ti O O O O O O Ti Mn Mn Ti O O O O O O Ti Mn Mn Ti O O O O O O Ti Mn Mn Ti O O O O O O Ti Mn Mn Ti O O O O O O Ti Mn Mn Ti O O O O O O Ti Mn Mn Ti O O O O O O Ti Mn Mn Ti O O O O O O Ti Mn Mn Ti O O O", "substrate_atoms": 63, "positions_from_the_learned_potential_A": [[4.92, 4.92, 7.2], [2.46, 2.46, 7.62], [0.0, 4.92, 9.72], [2.46, 4.92, 9.76], [0.0, 2.46, 9.76], [2.46, 2.46, 12.0], [4.92, 4.92, 12.31], [2.46, 2.46, 15.07], [4.92, 4.92, 15.39], [2.46, 2.46, 17.63], [4.92, 2.46, 17.63], [2.46, 4.92, 17.63], [0.0, 0.0, 19.86], [2.46, 2.46, 20.18], [4.92, 4.92, 22.94], [2.46, 2.46, 23.26], [4.91, 0.05, 25.6], [2.45, 14.67, 25.56], [4.91, 2.47, 25.25], [2.52, 2.62, 27.61], [0.01, 0.58, 28.03], [4.92, 9.84, 7.2], [2.46, 7.38, 7.62], [0.0, 9.84, 9.72], [2.46, 9.84, 9.76], [0.0, 7.38, 9.76], [2.46, 7.38, 12.0], [4.92, 9.84, 12.31], [2.46, 7.38, 15.07], [4.92, 9.84, 15.39], [2.46, 7.38, 17.63], [4.92, 7.38, 17.63], [2.46, 9.84, 17.63], [0.0, 4.92, 19.86], [2.46, 7.38, 20.18], [4.92, 9.84, 22.94], [2.46, 7.38, 23.26], [4.92, 4.88, 25.48], [2.46, 4.94, 25.41], [4.9, 7.36, 25.44], [2.4, 7.25, 27.59], [0.06, 4.76, 27.97], [4.92, 14.76, 7.2], [2.46, 12.3, 7.62], [0.0, 14.76, 9.72], [2.46, 14.76, 9.76], [0.0, 12.3, 9.76], [2.46, 12.31, 12.0], [4.92, 14.77, 12.31], [2.46, 12.31, 15.07], [4.92, 14.77, 15.39], [2.46, 12.31, 17.63], [4.92, 12.31, 17.63], [2.46, 14.77, 17.63], [0.0, 9.84, 19.86], [2.46, 12.31, 20.18], [4.92, 14.77, 22.94], [2.46, 12.31, 23.26], [0.01, 9.8, 25.51], [2.47, 9.8, 25.44], [4.88, 12.29, 25.67], [2.38, 12.07, 27.66], [0.15, 9.59, 28.12], [3.16, 3.75, 48.8], [2.26, 13.78, 48.13], [0.89, 2.71, 48.15], [1.82, 12.01, 47.82], [1.73, 0.97, 47.69], [4.03, 14.11, 47.2], [4.2, 3.14, 47.47], [0.05, 12.37, 47.15], [3.55, 1.35, 47.1], [2.63, 11.47, 46.28], [0.73, 0.25, 46.12], [4.84, 2.92, 45.4], [3.33, 14.08, 45.32], [4.17, 1.25, 45.07], [4.15, 12.23, 45.07], [1.7, 3.41, 44.6], [1.68, 14.46, 44.61], [2.5, 1.59, 44.34], [1.01, 12.75, 44.28], [0.17, 0.66, 43.56], [3.21, 11.6, 43.36], [2.36, 14.31, 42.69], [0.86, 3.28, 42.59], [1.7, 12.58, 42.34], [1.69, 1.47, 42.3], [4.16, 0.02, 41.88], [4.15, 3.67, 41.84], [0.07, 12.98, 41.59], [3.49, 1.95, 41.49], [2.64, 12.04, 40.82], [0.75, 0.84, 40.53], [4.82, 3.54, 39.86], [3.32, 14.66, 39.77], [4.16, 1.82, 39.51], [4.15, 12.86, 39.47], [1.7, 4.02, 39.05], [1.69, 0.29, 39.01], [2.53, 2.21, 38.76], [1.03, 13.33, 38.67], [0.17, 1.27, 37.99], [3.21, 12.22, 37.71], [2.36, 0.16, 37.04], [0.86, 3.9, 36.94], [1.7, 13.2, 36.69], [1.69, 2.09, 36.65], [4.16, 0.64, 36.23], [4.15, 11.67, 36.19], [0.07, 13.6, 35.93], [3.49, 2.57, 35.84], [2.65, 12.65, 35.19], [0.75, 1.47, 34.95], [4.84, 11.49, 34.25], [3.35, 0.54, 34.2], [4.18, 2.42, 33.89], [4.17, 13.5, 34.0], [1.7, 11.99, 33.52], [1.7, 0.89, 33.47], [2.5, 2.8, 33.21], [1.03, 13.97, 33.2], [0.16, 1.85, 32.35], [3.19, 12.81, 32.39], [2.33, 0.76, 31.44], [0.89, 11.86, 31.49], [1.67, 13.76, 31.22], [1.78, 2.77, 31.35], [4.12, 1.12, 30.63], [4.07, 12.25, 30.92], [0.03, 14.07, 30.61], [3.41, 3.09, 30.25], [2.72, 13.18, 29.85], [3.16, 11.13, 48.8], [2.26, 6.4, 48.13], [0.89, 10.09, 48.15], [1.82, 4.63, 47.82], [1.73, 8.36, 47.69], [4.03, 6.72, 47.2], [4.2, 10.53, 47.47], [0.05, 4.99, 47.15], [3.55, 8.73, 47.1], [2.63, 4.09, 46.28], [0.73, 7.63, 46.12], [4.84, 10.3, 45.4], [3.33, 6.69, 45.32], [4.17, 8.64, 45.07], [4.15, 4.85, 45.07], [1.7, 10.79, 44.6], [1.68, 7.08, 44.61], [2.5, 8.97, 44.34], [1.01, 5.37, 44.28], [0.17, 8.05, 43.56], [3.21, 4.22, 43.36], [2.36, 6.92, 42.69], [0.86, 10.66, 42.59], [1.7, 5.2, 42.34], [1.69, 8.85, 42.3], [4.16, 7.4, 41.88], [4.15, 11.05, 41.84], [0.07, 5.6, 41.59], [3.49, 9.33, 41.49], [2.64, 4.65, 40.82], [0.75, 8.22, 40.53], [4.82, 10.92, 39.86], [3.32, 7.28, 39.77], [4.16, 9.2, 39.51], [4.15, 5.47, 39.47], [1.7, 11.4, 39.05], [1.69, 7.67, 39.01], [2.53, 9.6, 38.76], [1.03, 5.95, 38.67], [0.17, 8.65, 37.99], [3.21, 4.84, 37.71], [2.36, 7.54, 37.04], [0.86, 11.28, 36.94], [1.7, 5.82, 36.69], [1.69, 9.47, 36.65], [4.16, 8.02, 36.23], [4.15, 4.29, 36.19], [0.07, 6.22, 35.93], [3.49, 9.95, 35.84], [2.65, 5.27, 35.16], [0.76, 8.82, 34.95], [4.85, 4.12, 34.22], [3.35, 7.89, 34.18], [4.18, 9.78, 33.91], [4.14, 6.07, 33.87], [1.71, 4.65, 33.47], [1.7, 8.25, 33.45], [2.51, 10.16, 33.22], [1.02, 6.56, 33.12], [0.19, 9.23, 32.38], [3.21, 5.36, 32.15], [2.34, 8.14, 31.4], [0.81, 4.5, 31.32], [1.62, 6.37, 31.12], [1.76, 10.11, 31.33], [4.15, 8.64, 30.68], [4.04, 4.85, 30.53], [0.04, 6.84, 30.4], [3.45, 10.6, 30.46], [2.62, 5.85, 29.69]], "relaxed_positions_A": [[4.92, 4.92, 7.2], [2.46, 2.46, 7.62], [0.0, 4.92, 9.72], [2.46, 4.92, 9.76], [0.0, 2.46, 9.76], [2.46, 2.46, 12.0], [4.92, 4.92, 12.31], [2.46, 2.46, 15.07], [4.92, 4.92, 15.39], [2.46, 2.46, 17.63], [4.92, 2.46, 17.63], [2.46, 4.92, 17.63], [0.0, 0.0, 19.86], [2.46, 2.46, 20.18], [4.92, 4.92, 22.94], [2.46, 2.46, 23.26], [4.91, 0.04, 25.57], [2.44, 14.7, 25.55], [4.91, 2.47, 25.27], [2.5, 2.61, 27.62], [-0.01, 0.55, 28.03], [4.92, 9.84, 7.2], [2.46, 7.38, 7.62], [0.0, 9.84, 9.72], [2.46, 9.84, 9.76], [0.0, 7.38, 9.76], [2.46, 7.38, 12.0], [4.92, 9.84, 12.31], [2.46, 7.38, 15.07], [4.92, 9.84, 15.39], [2.46, 7.38, 17.63], [4.92, 7.38, 17.63], [2.46, 9.84, 17.63], [0.0, 4.92, 19.86], [2.46, 7.38, 20.18], [4.92, 9.84, 22.94], [2.46, 7.38, 23.26], [4.92, 4.89, 25.45], [2.46, 4.94, 25.42], [4.89, 7.36, 25.46], [2.4, 7.28, 27.61], [0.05, 4.76, 27.97], [4.92, 14.76, 7.2], [2.46, 12.3, 7.62], [0.0, 14.76, 9.72], [2.46, 14.76, 9.76], [0.0, 12.3, 9.76], [2.46, 12.31, 12.0], [4.92, 14.77, 12.31], [2.46, 12.31, 15.07], [4.92, 14.77, 15.39], [2.46, 12.31, 17.63], [4.92, 12.31, 17.63], [2.46, 14.77, 17.63], [0.0, 9.84, 19.86], [2.46, 12.31, 20.18], [4.92, 14.77, 22.94], [2.46, 12.31, 23.26], [0.01, 9.81, 25.47], [2.48, 9.8, 25.44], [4.89, 12.29, 25.64], [2.41, 12.07, 27.65], [0.19, 9.64, 28.11], [3.14, 3.72, 48.96], [2.25, 13.76, 48.29], [0.88, 2.68, 48.31], [1.8, 11.99, 47.98], [1.72, 0.95, 47.85], [4.01, 14.08, 47.37], [4.18, 3.12, 47.63], [0.03, 12.35, 47.31], [3.54, 1.33, 47.26], [2.62, 11.45, 46.44], [0.71, 0.23, 46.28], [4.83, 2.9, 45.56], [3.32, 14.05, 45.48], [4.15, 1.23, 45.24], [4.14, 12.21, 45.23], [1.68, 3.38, 44.76], [1.66, 14.44, 44.77], [2.49, 1.57, 44.5], [0.99, 12.73, 44.44], [0.16, 0.64, 43.72], [3.2, 11.58, 43.52], [2.34, 14.28, 42.85], [0.85, 3.25, 42.76], [1.69, 12.56, 42.5], [1.68, 1.45, 42.46], [4.15, -0.0, 42.04], [4.14, 3.65, 42.0], [0.06, 12.96, 41.75], [3.48, 1.93, 41.65], [2.62, 12.01, 40.98], [0.74, 0.82, 40.7], [4.8, 3.52, 40.03], [3.31, 14.64, 39.93], [4.15, 1.8, 39.68], [4.14, 12.83, 39.64], [1.69, 4.0, 39.22], [1.68, 0.27, 39.17], [2.52, 2.19, 38.92], [1.02, 13.31, 38.83], [0.16, 1.25, 38.16], [3.2, 12.2, 37.87], [2.34, 0.14, 37.2], [0.85, 3.88, 37.1], [1.69, 13.18, 36.85], [1.68, 2.07, 36.81], [4.15, 0.62, 36.39], [4.14, 11.65, 36.35], [0.06, 13.58, 36.1], [3.48, 2.55, 36.0], [2.63, 12.63, 35.34], [0.77, 1.47, 35.0], [4.82, 11.46, 34.39], [3.33, 0.55, 34.27], [4.19, 2.39, 33.98], [4.17, 13.5, 34.04], [1.7, 11.94, 33.62], [1.7, 0.91, 33.48], [2.52, 2.79, 33.24], [1.05, 13.97, 33.21], [0.16, 1.86, 32.42], [3.2, 12.79, 32.38], [2.36, 0.74, 31.49], [0.87, 11.87, 31.49], [1.67, 13.76, 31.24], [1.75, 2.79, 31.29], [4.18, 1.18, 30.53], [4.06, 12.29, 30.88], [0.02, 14.08, 30.63], [3.41, 3.1, 30.2], [2.7, 13.19, 29.84], [3.14, 11.11, 48.96], [2.25, 6.38, 48.29], [0.88, 10.07, 48.31], [1.8, 4.61, 47.98], [1.72, 8.34, 47.85], [4.01, 6.7, 47.37], [4.18, 10.5, 47.63], [0.03, 4.96, 47.31], [3.54, 8.71, 47.26], [2.62, 4.07, 46.44], [0.71, 7.61, 46.28], [4.83, 10.28, 45.56], [3.32, 6.67, 45.48], [4.15, 8.61, 45.24], [4.14, 4.83, 45.23], [1.68, 10.77, 44.76], [1.66, 7.05, 44.77], [2.49, 8.95, 44.5], [0.99, 5.35, 44.44], [0.16, 8.02, 43.72], [3.2, 4.2, 43.52], [2.34, 6.9, 42.85], [0.85, 10.64, 42.76], [1.69, 5.18, 42.5], [1.68, 8.83, 42.46], [4.15, 7.38, 42.04], [4.14, 11.03, 42.0], [0.06, 5.57, 41.75], [3.48, 9.31, 41.65], [2.62, 4.63, 40.98], [0.74, 8.2, 40.7], [4.8, 10.9, 40.03], [3.31, 7.26, 39.93], [4.15, 9.18, 39.68], [4.14, 5.45, 39.64], [1.69, 11.38, 39.22], [1.68, 7.65, 39.17], [2.52, 9.58, 38.92], [1.02, 5.93, 38.83], [0.16, 8.63, 38.16], [3.2, 4.82, 37.87], [2.34, 7.52, 37.2], [0.85, 11.26, 37.1], [1.69, 5.8, 36.85], [1.68, 9.45, 36.81], [4.15, 8.0, 36.39], [4.14, 4.27, 36.35], [0.06, 6.19, 36.1], [3.48, 9.93, 36.0], [2.63, 5.24, 35.33], [0.78, 8.82, 34.99], [4.83, 4.1, 34.36], [3.34, 7.88, 34.25], [4.18, 9.73, 34.0], [4.11, 6.05, 33.85], [1.72, 4.62, 33.57], [1.71, 8.27, 33.46], [2.53, 10.12, 33.24], [1.03, 6.56, 33.13], [0.16, 9.22, 32.45], [3.2, 5.35, 32.1], [2.36, 8.11, 31.44], [0.78, 4.52, 31.3], [1.62, 6.35, 31.12], [1.71, 10.08, 31.2], [4.2, 8.7, 30.59], [4.05, 4.88, 30.44], [0.04, 6.85, 30.37], [3.45, 10.61, 30.4], [2.6, 5.86, 29.67]], "largest_force_eV_per_A": 0.057}, "notes_on_the_results": {"warnings": ["In the slab of MnTiO₃, the elements' potentials have shifted from the bulk's by amounts that differ by 0.40 eV, and their mean places its edges.", "MnTiO₃'s bare levels, and so the dipole, are those of its partly filled plane, and may be far from a real surface's. So may the line-up, where the crystals hardly bond."]}, "run_times": ["structure search with the learned potential PET-MAD and D3 (203 atoms): 514 s on 16 vCPUs (AMD EPYC).", "r²SCAN+rVV10 potentials and edges of a bulk crystal in our DFT code, 2 runs (7 to 10 atoms): 10 to 14 s each on 16 vCPUs (AMD EPYC).", "HSE06 band edges of a bulk crystal in our DFT code, 2 runs (7 to 10 atoms): 9 to 20 s each on 16 vCPUs (AMD EPYC).", "r²SCAN+rVV10 relaxation of a slab in our DFT code (203 atoms): 1,633 s on 60 vCPUs (Intel Xeon).", "r²SCAN+rVV10 single point of a slab in our DFT code (203 atoms): 401 s on 60 vCPUs (Intel Xeon).", "r²SCAN+rVV10 relaxation of a slab in our DFT code, 2 runs (63 to 140 atoms): 103 to 1,229 s each on 16 vCPUs (AMD EPYC, Intel Xeon).", "r²SCAN+rVV10 single point of a slab in our DFT code, 2 runs (63 to 140 atoms): 35 to 214 s each on 16 vCPUs (AMD EPYC, Intel Xeon)."]}